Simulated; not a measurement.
{"formula": "Y2B5", "space_group": "P2_1/c", "property": "pair of antisites", "of": {"defect": "B and Y on each other's sites", "ends_as": "another defect, in which an exchanged atom lies far from the site that it was given", "charge": 0}, "method": {"name": "r²SCAN supercell, relaxed in a fixed cell", "program": "dft", "known_error": "It wasn't checked against measurement; in our tests larger cells changed it by up to 0.52 eV, and may change it by more where the two atoms aren't neighbours or leave their sites."}, "notes": ["Two nearby atoms of unlike elements, from among B and Y, were exchanged in a supercell of 84 atoms that repeats every 10.0 Å, and all atoms were relaxed in the fixed cell.", "An element's sites are numbered in the order in which the structure lists them."], "caution": "Some of these results are doubtful; see the notes after them.", "structure": {"cell": {"a": 7.09, "b": 7.105, "c": 7.13, "beta": 103.27}, "sites": [["Y", "4e", 0.2312, 0.1922, 0.1255], ["Y", "4e", 0.2415, 0.6853, 0.2532], ["B", "4e", 0.0742, 0.5103, 0.9248], ["B", "4e", 0.3141, 0.5018, 0.9592], ["B", "4e", 0.4964, 0.1733, 0.4605], ["B", "4e", 0.4965, 0.5383, 0.8262], ["B", "4e", 0.5015, 0.0898, 0.9105]], "relaxed_in": "r²SCAN", "starting_structure": "a guess, made by putting other elements into another crystal's structure, and relaxing or resizing it with learned potentials"}, "values": {"energy_to_exchange_two_nearby_atoms_eV": 8.14}, "ground_state": {"method": "r²SCAN", "program": "dft", "energy_above_hull_meV_per_atom": 0, "magnetic_order": "none"}, "notes_on_the_results": {"notes": ["The cheapest pair that stays exchanged is B2–Y2 (4.10 Å), whose exchange takes 8.14 eV.", "The exchanged Y ends 1.5 Å and the exchanged B ends 1.9 Å from the site that it was given, so the energy is that of what the swap turns into, and not of a plain pair of antisites. The distances that shorten by 0.4 Å or more, to under 3.6 Å, are 1 Y–Y from 4.35 to 3.35 Å, 1 B–Y from 3.05 to 2.48 Å, 1 B–B from 2.69 to 1.61 Å, 1 B–Y from 4.24 to 2.64 Å, 1 B–Y from 4.10 to 2.70 Å, 1 B–Y from 3.65 to 2.72 Å and 14 more, which may include new bonds. In all, 2 B and 1 Y move by 1.5 to 2.1 Å.", "A learned potential (PET-OMat) gave DFT its first guesses, and found no other low minimum by pushing the atoms around this pair, leaving aside any in which it goes back. Also relaxed: B4–Y2 (4.20 Å), 0.35 eV higher; B2–Y1 (4.35 Å), 0.76 eV higher. That comparison is only on the relaxation's coarser k-points. B2–Y2 (2.62 Å), B1–Y2 (2.68 Å), B1–Y1 (2.99 Å), B2–Y1 (2.63 Å), B1–Y1 (2.77 Å), B4–Y1 (2.68 Å), B2–Y1 (2.70 Å), B5–Y2 (2.87 Å), B4–Y2 (2.60 Å), B4–Y1 (2.65 Å), B1–Y2 (2.87 Å), B3–Y1 (2.68 Å), B3–Y1 (2.62 Å), B3–Y2 (2.66 Å), B3–Y2 (2.62 Å), B4–Y2 (2.64 Å), B2–Y2 (2.65 Å), B5–Y1 (2.81 Å), B5–Y1 (2.90 Å), B5–Y2 (2.74 Å), B1–Y2 (2.69 Å) and B1–Y1 (4.23 Å) don't count, since on relaxing one of the two atoms goes back to its own site. But the exchange of B2–Y2 (2.62 Å) then leaves another defect, with an atom of B 1.7 Å from the nearest B site. That takes only about 2.9 eV, on the relaxation's k-points and with no further check, so the crystal may disorder more easily than its swap suggests. Further pairs were relaxed only with that potential, which puts B1–Y2 (4.24 Å), B1–Y1 (4.45 Å), B3–Y2 (4.18 Å) and 14 more higher, though it can misrank them."]}, "run_times": {"this_property": ["The learned potential PET-OMat, relaxations of a supercell with an antisite pair, 2 runs (84 atoms, 21 defect positions): 1.8 to 3.0 min each on 16 vCPUs (AMD EPYC).", "r²SCAN relaxation in a fixed cell, 26 runs (84 atoms, 3×3×3 k-mesh): from 75 s (5 steps) to 7.7 min (30 steps) on 16 vCPUs (AMD EPYC), summing to 87 min.", "r²SCAN single point, 3 runs: from 10 s (28 atoms, 81 k-points) to 3.0 min (84 atoms, 144 k-points) on 16 vCPUs (AMD EPYC), summing to 3.8 min.", "Together these used 26 vCPU-hours.", "Its runs, timed or not, include those on the perfect crystal."]}}